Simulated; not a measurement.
{"reaction": "NbHCl4 + AlH3 → NbH2Cl3 + AlH2Cl", "what": "Exchange of ligands in the gas: Cl on Nb changes places with H on the Al of AlH3.", "about": "One reaction of two uncharged molecules in the gas. The first is a precursor for atomic layer or chemical vapour deposition, a fragment of one or the product of its earlier exchanges, and the other a co-reactant, etchant, by-product or radical that it may meet. Such reactions run where doses overlap, and are only analogues of those on a surface. The reaction was listed by rule, so the same pair may react faster in another way, and its molecules may never have been made. Each is taken as a monomer, though some, such as BH3 and many of Al's, dimerise. Formulas show which atoms are joined, and no multiple bonds.", "method": {"program": "PySCF 2.15.1, in Gaussian basis sets with density fitting. Elements beyond Kr have scalar-relativistic core potentials, and lighter ones no relativity.", "search": "The learned potential OrbMol-v2 searched each molecule's shapes, conformers and spins. It sought the path from random guesses with the bonds half made, and by drawing the free molecules together, and followed each saddle down on both sides. Isomers of one complex are taken to interconvert freely.", "structures": "The lowest few forms of each molecule and the lowest path's saddles were relaxed in ωB97X-D3(BJ), in def2-TZVP with def2-SVP on C and H. So were that path's intermediates, and the reactants' complex and the deepest one where the potential binds them by over 34 kJ/mol, in one whole spin. That functional also gave the harmonic vibrations (by finite differences), the dipoles, the Mayer bond orders and the Hirshfeld charges, whose free atoms are spherical, spin-restricted Hartree–Fock ones.", "energies": "Single points on those structures in def2-TZVPD, with no counterpoise correction. ωB97M-V is the main method, and each molecule has the spin that is lowest in it. Open shells are unrestricted, and so is a singlet saddle, pair's complex or molecule with a partly filled d shell, where ωB97X-D3(BJ) finds that lower. Those states were tested for stability only in that functional, from which the others start. The d⁰ molecules of Cr, Ru and Os were tested too, unless a doubt says otherwise, but are taken as open shells only where all four functionals prefer that by 8 kJ/mol or more, since exact exchange favours it. Other singlet molecules are restricted and untested. r²SCAN has no exact exchange, and usually puts barriers too low. Spin–orbit coupling is left out, but for the levels of free O, OH and halogen atoms, which are from separate first-order PBE0 runs in our DFT code.", "CCSD(T)": "On restricted Hartree–Fock orbitals with a frozen core, in def2-TZVPP, plus MP2's change on going to def2-QZVPP. It isn't extrapolated to a complete basis. Transition metals' outer s and p shells, and the d shells of Ga to Br and In to I, are correlated in these valence bases with no counterpoise correction, which overbinds their saddles and complexes (by up to 26 kJ/mol, or 39%, in a few tests in MP2).", "thermal_terms": "Ideal gases at 1 bar, of rigid rotors with unscaled harmonic vibrations, each in one conformer. The entropy of modes under about 100 cm⁻¹ is damped by Grimme's formula. All the methods share these terms.", "rates": "Transition-state theory from the free reactants over each saddle, with Eckart's tunnelling. That is in series with their meeting, as hard spheres 5 Å across, and with the products' parting, by detailed balance with such a meeting (or for a single product, with its falling apart at kT/h). They're forward rates, in the limit of high pressure, with any complex in a steady state. An error of 10 kJ/mol changes one eightfold at 300 °C. The shared entropies' error can be tenfold too, and isn't in the spread."}, "known_errors": ["Against measurements on small molecules, ωB97M-V missed three of our five marks. Its reaction enthalpies are off by 7 kJ/mol on average (8%) in 27 cases with no transition metal, which passed, and by 20 (24%) in 14 with one, which missed. Its 16 rates of abstraction are off threefold on average, which passed. Its 12 other rates are off twentyfold, and their changes between like cases by 106%, which missed. The worst are its only two of transition metals: Ti(NMe2)4 with NH3 is ten million times too slow, for no known reason, and Fe(CO)4 with H2, which changes spin, 20,000 times too fast. Its 20 activation energies are off by 7 kJ/mol (42%), which missed. In that order CCSD(T), which lacks that Ti case, is off by 6%, 16%, elevenfold, eightfold and 21%. Four more cases have no calculated rate. Nearly all the rates are of silanes and germanes, and none is of Mo, W, Ru, Rh or Ir, nor of an exchange between centres, a silylation, an addition to an oxo or a transfer of O.", "In 47 random cases with a rate, most of them small, a separate search from other random starts gave one over ten times higher in 1 (2%), by 300,000 times, and over ten times lower in 2.", "DFT refines only the potential's lowest saddle for a stage, unless that fails. "], "molecules": {"NbHCl4": {"spin": "singlet", "reacting_bonds": ["Nb–Cl 2.25 Å, order 1.14"], "charges_e": ["Nb +0.70"], "dipole_D": 0.23, "symmetry_number": 2}, "AlH3": {"spin": "singlet", "reacting_bonds": ["Al–H 1.59 Å, order 0.95"], "charges_e": ["Al +0.49"], "dipole_D": 0.0, "symmetry_number": 6}, "NbH2Cl3": {"spin": "singlet", "reacting_bonds": ["Nb–H 1.72 Å, order 0.94"], "charges_e": ["Nb +0.67"], "dipole_D": 1.11, "symmetry_number": 1}, "AlH2Cl": {"spin": "singlet", "reacting_bonds": ["Al–Cl 2.10 Å, order 1.18"], "charges_e": ["Al +0.52"], "dipole_D": 1.3, "symmetry_number": 2}}, "reaction_enthalpy_at_298_K_kJ_mol": {"ωB97M-V": -40.4, "PW6B95-D3(BJ)": -28.5, "PBE0-D3(BJ)": -29.7, "r²SCAN-D4": -23.1, "CCSD(T)": -35.3, "range": "17.3 kJ/mol, 55% of their mean size", "signs": "agree"}, "of_which_zero_point_kJ_mol": 2.1, "reaction_entropy_at_298_K_J_mol_K": 29.7, "ωB97M-V_reaction_free_energy_at_1_bar_kJ_mol": {"100 °C": -51.4, "200 °C": -54.2, "300 °C": -57.0, "400 °C": -59.8}, "paths": [{"whole_spin": "singlet", "tries": 64, "path": "The lowest found. A lower one may exist.", "stages": [{"no_barrier": "On the potential the free reactants can fall together into the products' complex with no barrier. ωB97X-D3(BJ) single points at 18 places on that approach, from +1 to -149 kJ/mol over those molecules in their lowest spins, show none over 4 kJ/mol, though one between two of them wouldn't show, and that functional and basis tend to bind more than ωB97M-V does."}], "lowest_complexes_found": [{"what": "the products' complex", "enthalpy_over_the_free_reactants_at_298_K_kJ_mol": {"ωB97M-V": -160.0, "PW6B95-D3(BJ)": -164.1, "PBE0-D3(BJ)": -165.5, "r²SCAN-D4": -158.6, "range": "6.9 kJ/mol, 4% of their mean size", "signs": "agree"}, "entropy_at_298_K_J_mol_K": -147.2, "parting": ["Nb–Cl 4.20 Å, order 0.00", "Al–H 1.70 Å, order 0.42"], "forming": ["Nb–H 1.85 Å, order 0.51", "Al–Cl 2.10 Å, order 1.18"], "other_bonds_between_the_two": ["Nb–Al 2.77 Å, order 0.53", "Nb–H 1.85 Å, order 0.51"], "charge_on_the_first_reactants_atoms_e": -0.06}, {"what": "the reactants' complex", "enthalpy_over_the_free_reactants_at_298_K_kJ_mol": {"ωB97M-V": -98.0, "PW6B95-D3(BJ)": -112.6, "PBE0-D3(BJ)": -111.4, "r²SCAN-D4": -113.0, "range": "15.0 kJ/mol, 14% of their mean size", "signs": "agree"}, "entropy_at_298_K_J_mol_K": -157.6, "parting": ["Nb–Cl 2.29 Å, order 1.18", "Al–H 1.72 Å, order 0.41"], "forming": ["Nb–H 1.88 Å, order 0.50", "Al–Cl 3.29 Å, order 0.02"], "other_bonds_between_the_two": ["Nb–Al 2.84 Å, order 0.45", "H–Al 1.72 Å, order 0.41"], "charge_on_the_first_reactants_atoms_e": 0.04}]}], "rates": {"no_saddle": "The methods enter only by the reaction's free energy, so their agreement says nothing of the rate's error.", "°C": [100, 200, 300, 400], "log10_rate_constant_cm3_per_molecule_and_s": {"hard spheres": [-9.4, -9.3, -9.3, -9.2]}, "ωB97M-V_log10_chance_per_collision": [0.0, 0.0, 0.0, 0.0], "ωB97M-V_limited_at_300_°C_by": "the reactants' meeting, so this is only a ceiling, and the need to line up can make the real rate far lower"}, "run_times": ["search over shapes, conformers and spins, with the learned potential OrbMol-v2, 4 runs (4 to 6 atoms): 13 to 20 s each on 4 vCPUs (AMD EPYC, Intel Xeon).", "ωB97X-D3(BJ) relaxations and vibrations, and single points in four functionals, in PySCF, 3 runs (6 atoms): 212 to 297 s each on 8 vCPUs (AMD EPYC).", "ωB97X-D3(BJ) relaxations and vibrations, and single points in four functionals, in PySCF, 2 runs (4 atoms): 15 to 25 s each on 4 vCPUs (AMD EPYC).", "search for a reaction's path, with the learned potential OrbMol-v2 (10 atoms): 201 s on 16 vCPUs (AMD EPYC).", "ωB97X-D3(BJ) single points along a path, in PySCF (10 atoms): 342 s on 8 vCPUs (Intel Xeon).", "ωB97X-D3(BJ) relaxation of a complex, its vibrations, and single points in four functionals, in PySCF, 2 runs (10 atoms): 540 to 1,553 s each on 8 vCPUs (AMD EPYC).", "CCSD(T) in a triple-zeta basis, and MP2 in that and a quadruple-zeta one, in PySCF, 2 runs (6 atoms): 406 to 419 s each on 8 vCPUs (AMD EPYC, Intel Xeon).", "CCSD(T) in a triple-zeta basis, and MP2 in that and a quadruple-zeta one, in PySCF, 2 runs (4 atoms): 7 to 17 s each on 4 vCPUs (AMD EPYC).", "search for forms with the ligands in other places, with the learned potential OrbMol-v2 (6 atoms): 25 s on 4 vCPUs (AMD EPYC)."]}